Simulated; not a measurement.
{"formula": "K2SiTe3O12", "space_group": "R-3m", "property": "effective masses", "method": {"name": "r²SCAN without spin–orbit coupling or phonons, as the bare bands' conductivity masses, averaged over each edge's carriers at 300 K", "program": "The DFT code and BoltzTraP2 26.3.1", "known_error": "We have no test on bands as narrow as its holes', whose masses depend strongly on the functional, and whose real carriers often hop as small polarons, while in our tests the electrons' masses of 12 semiconductors were 8% off HSE06's."}, "notes": ["A carrier's mass is the harmonic mean over directions.", "The distance to the next band is the least at one k-point, among the states within 0.1 eV of the edge.", "Coordinates of k are in the reciprocal axes of the conventional cell.", "The remaining notes are on the crystal's structure and ground state.", "The gap in r²SCAN is typically 20 to 30% too narrow, by our tests."], "structure": {"cell": {"a": 7.083, "c": 16.441}, "sites": [["K", "6c", 0, 0, 0.3642], ["Si", "3a", 0, 0, 0], ["Te", "9d", 0.5, 0, 0.5], ["O", "18h", 0.1221, 0.8779, 0.9418], ["O", "18h", 0.132, 0.868, 0.1996]], "relaxed_in": "r²SCAN", "starting_structure": "a guess, made by putting other elements into another crystal's structure, and relaxing or resizing it with learned potentials"}, "values": {"electron_mass_mₑ": 0.35, "electron_masses_by_direction_mₑ": {"in the ab plane": 0.37, "along c": 0.31}, "electron_density_of_states_mass_mₑ": 0.34, "effective_density_of_conduction_states_at_300_K_per_cm3": 5e+18, "conduction_bottom_at": "Γ", "distance_to_the_next_conduction_band_eV": 3.62, "hole_mass_mₑ": 4.7, "hole_masses_by_direction_mₑ": {"in the ab plane": 6.9, "along c": 2.8}, "hole_density_of_states_mass_mₑ": 9.0, "effective_density_of_valence_states_at_300_K_per_cm3": 6.8e+20, "valence_top_at": "near k = (0.14, 0.14, 1.5)", "distance_to_the_next_valence_band_eV": 0.22}, "ground_state": {"method": "r²SCAN", "program": "dft", "energy_above_hull_meV_per_atom": 0, "magnetic_order": "none"}, "run_times": {"this_property": ["r²SCAN single point with band energies, 3 runs (18 atoms, 50 k-points): from 9 s (bands at 1 k-point) to 15 s (bands at 41 k-points) on 4 vCPUs (AMD EPYC), summing to 36 s.", "r²SCAN single point with band energies, 4 runs (18 atoms, 50 k-points): from 7 s (bands at 65 k-points) to 39 s (bands at 320 k-points) on 16 vCPUs, summing to 74 s.", "BoltzTraP2, band interpolation and Boltzmann transport (18 atoms, 4 bands, 289 irreducible k-points): 8 s on 4 vCPUs (Intel Xeon).", "Together these used 23 vCPU-minutes."]}}